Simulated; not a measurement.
{"film": "amorphous In₂O₃", "defect": "one added O", "series": "Added O atoms in amorphous In₂O₃, from site to site", "method": "Plane-wave PAW DFT in our DFT code, at the one k-point (¼, ¼, ¼) and at the film's own fixed lattice. r²SCAN found the structures, with the middle of a smooth cutoff at 330 eV in the searches and then at 540 eV. HSE06, DD-PBE0 and HISS are single points at those structures, at 510 eV. DD-PBE0 has 1/ε∞ = 0.243 of exact exchange, by the film's calculated ε∞, and HISS is a double range-separated hybrid. An even number of electrons was relaxed without spin, and then tested for a lower magnetic state in r²SCAN, but in the hybrids only at a peroxide's saddles with a narrow gap. \"HSE06, relaxed\" is no single point, but has each structure converged again in HSE06. At each charge DFT relaxed starting structures about the site. Where a first round of those gave a form of the wanted sort, with an even number of electrons, a learned potential proposed more. The lowest form of that sort was taken, which needn't be the lowest in the cell. Where hops were searched, it then settled, step by step, into any lower minimum that it reaches with its charge kept, either over less than 0.2 eV or, if that minimum is no hop away, by a way no higher than its lowest hop. The film wasn't annealed about it. At −2 the added O is an oxide ion like the rest, and is taken to be the one that is left over when all O are matched to the perfect film's sites by the least movement. At 0 two O are bonded, as a peroxide. The first starts lay within about 3.5 Å of the chosen O, and were followed wherever they relaxed to. The charge −1, which has one hole within 4.2 Å of the added O, was searched from their forms. A single hole counts as trapped if two atoms have at least 0.45 of its spin in r²SCAN, by Hirshfeld's moments. r²SCAN tends to spread a hole, and to distort the film too little about it. It may find none where a hybrid would, and the hybrids' single points may bind one too weakly. That, or a missed form, would make the correlation energy U too low. So a hole was also relaxed in HSE06 directly, with the metals pushed back from one O near the defect, and the spin set there. It began from r²SCAN's lowest minimum, or from the form with no hole, and r²SCAN's starts may include its result. In \"HSE06, relaxed\", levels and comparisons between sites take the lower of the two forms, unless that hole went over 4.2 Å away. Where it's over 0.1 eV the lower, those comparisons leave out the other methods' values that involve this charge, as a film's means always do. They leave out those values in every method where HSE06's hole didn't stay at the defect, and r²SCAN's lies over 0.2 eV above one that spread or went elsewhere. A hop moves the defect by over 1.5 Å, or changes which anions are bonded to each other. It keeps its charge all the way, and in r²SCAN has a barrier back of at least 0.15 eV. Ways on which the charge leaves for a band weren't aimed at, and don't count. An oxide ion often moves by pushing on the next, so any O within 3 Å of it may make that move. But where the spare's own place moves no more than 1.5 Å, it's called a rearrangement, and isn't ranked among the ion's hops. A peroxide's paths were searched without spin, so a lower one on which its two holes part would be missed. A hop's barrier is r²SCAN's highest saddle over the start, with no zero-point energy or correction for images. Where it has several, those within 0.1 eV of that one were tested too, and some lower ones, as where its prefactor is large. So was every saddle at which a peroxide's bond is over 1.6 Å long, or shared with a third O, as the hybrids raise those. Its rate adds the waiting time over any of them that lengthens the wait by a quarter or more in some method. An untested one may still be the slowest. A rate is along that one way, and counts no time in any minimum but the start. A hop's end may fall further. A single hop may be undone, so these aren't the activation energies of diffusion. Climbing-image nudged elastic bands (NEBs) ran towards the likeliest neighbouring minima. A saddle was sought at each hump, and any that converged was relaxed down both sides, until saddles, or NEBs with no hump, joined the two ends, or a few rounds had run. The lowest hops found are given, with each sort of end in turn. Rates are from harmonic transition-state theory with quantum modes and no thermal expansion, times Skodje and Truhlar's tunnelling factor for a parabolic barrier. A prefactor is one saddle's rate divided by exp(−barrier/kT), so it includes the zero-point energy, which the barrier leaves out. Every method's rate has r²SCAN's prefactor, in which any other mode within 15 cm⁻¹ of zero counts as 15. The modes are the whole cell's, at the lower cutoff. Structures and charges are r²SCAN's. A way that was still unjoined after a few rounds of NEBs was dropped, unless those put it under every joined hop, in which case more were run. In, Ga and Zn count as bonded to O, F or N within 2.65, 2.35 and 2.5 Å, and to Cl within 0.35 more. Two anions are bonded within 2.1 Å, or 2.3 with Cl. A metal's count of O leaves out an added O₂. Its bond to O is broken or made if it passes that length by 0.15 Å on both sides.", "film's_making": "The film is modelled by 7 cubic, periodic and stoichiometric cells of 180 atoms, with no surface and no hydrogen of their own. A learned potential cooled each from a melt, at 30 K/ps from 1,900 to 700 K, at no pressure. Most compositions were cooled more slowly, but those like this one then tend to crystallise. 5 more of this film's cells were dropped for beginning to crystallise. r²SCAN relaxed the cells to zero pressure, though a cube keeps a shear stress of about 1 GPa, and aged them: it put a vacancy (neutral, and +2) or a proton at each O, or a hydride beside each metal atom, relaxed, undid that and relaxed again, and kept any form that was over 0.04 eV lower with no O–O or metal–metal bond. A wider search can still find lower ones. A sputtered or ALD film isn't made so, and its structure may differ.", "known_errors": "At 14 sites of seven such defects in two compositions, r²SCAN's search was repeated with about twice the starts and paths. Two, of F and Cl in an O's place, found lower starts and hadn't ended. Of the others' 14 lowest barriers, eight stayed within 0.05 eV, and six fell, by 3 to 23%, so a lower hop is often missed. Converged again in cells four times as large, in r²SCAN at the lower cutoff, 13 barriers moved by 0.06 eV (root mean square; 4% of their mean), and one of them by about 20%. Another, which moves 26 atoms, didn't converge there. At the same structures, 94 r²SCAN barriers, none of them O₂'s, differed in VASP by 0.05 eV (root mean square; 4% of their mean), and the oxide ion's by 9%. Against the RPA at the same structures, 131 barriers of F, Cl, N₂ and the oxide ion differed by 8% in r²SCAN, 4% in HSE06, 5% in DD-PBE0 and 14% in HISS (root mean squares, over their mean of 1.3 eV). But 31 of a peroxide were on average 5% under the RPA's in r²SCAN, and 28% over it in HSE06, 33% in DD-PBE0 and 55% in HISS. These defects' prefactors weren't tested, and nor was the harmonic approximation.", "lab_check": "We know of no measured barrier or rate that is surely this defect's, so these values are unchecked.", "cell": {"atoms": "In72 O108", "side_Å": 13.44, "film's_density_g/cm³": 6.77}, "site": "cell 4, site 148, an O that was chosen at random, apart from its cell's others", "charges": [{"charge": "−2", "start": {"it_is": "an oxide ion", "its_anions": [{"atom": "O", "its_metals_(and_how_many_O_each_has)": "In at 2.15 Å (4 O), In at 2.17 Å (5 O), In at 2.24 Å (7 O), In at 2.26 Å (6 O)", "Bader_charge_e": -1.3}]}, "other_charges'_lowest_forms,_with_electrons_at_the_conduction_edge": {"0": {"away_Å": 6.7, "over_this_start,_with_that_move_but_no_barrier_eV": {"r²SCAN": 1.64, "HSE06": 1.93, "DD-PBE0": 2.48, "HISS": 3.04, "HSE06, relaxed": 2.01}}, "−1": {"away_Å": 0.2, "over_this_start,_with_that_move_but_no_barrier_eV": {"r²SCAN": 0.56, "HSE06": 0.84, "DD-PBE0": 1.12, "HISS": 1.37, "HSE06, relaxed": 0.89}}}, "search": "43 relaxations at neighbouring places, 23 NEBs and 23 saddles, some of which may be the same", "hops": [{"hop": "the spare oxide ion moves on", "the_spare's_place_moves,_whichever_O_takes_it,_by_Å": 4.12, "saddles_on_the_way": 2, "film's_change": {"furthest_move": "O by 1.83 Å", "move_over_0.5_Å": "7 O and 2 In", "bonds_broken": "4 In–O", "bonds_made": "4 In–O"}, "saddle": {"its_unstable_mode_moves_most": "O", "moving_O's_metals": "In at 1.98 Å (6 O), In at 2.01 Å (6 O), In at 2.08 Å (6 O)", "atoms_within_3.5_Å_of_the_moving_O_xyz": "O 0.00 0.00 0.00; In -0.70 -1.80 -0.42; In 1.27 1.49 -0.43; In -1.61 1.17 0.60; O 2.57 -0.13 0.24; O 0.08 2.19 1.47; O -0.75 2.19 -1.28; O -2.60 -0.63 -0.11; O -0.13 -2.21 1.79; O 1.10 -2.49 -1.41; In 1.96 -1.49 1.94; O -1.59 0.46 2.67; O -1.50 -1.08 -2.56; In -1.19 0.95 -2.91", "imaginary_wavenumber_cm⁻¹": 74}, "end": {"it_is": "an oxide ion", "its_anions": [{"atom": "O", "its_metals_(and_how_many_O_each_has)": "In at 2.09 Å (6 O), In at 2.12 Å (6 O), In at 2.20 Å (5 O), In at 2.65 Å (6 O)", "Bader_charge_e": -1.29}]}, "end_over_the_start_eV": {"r²SCAN": 0.54, "HSE06": 0.56, "DD-PBE0": 0.56, "HISS": 0.63, "HSE06, relaxed": 0.55}, "barrier_eV": {"r²SCAN": 0.86, "HSE06": 0.78, "DD-PBE0": 0.79, "HSE06, relaxed": 0.79}, "barrier's_range_across_methods": {"eV": 0.15, "percent_of_their_mean": 19}, "zero-point_change_eV": 0.03, "other_saddles_that_slow_it": [{"over_r²SCAN's_highest_eV": {"r²SCAN": -0.02, "HSE06": 0.07, "DD-PBE0": 0.06, "HISS": 0.16}, "imaginary_wavenumber_cm⁻¹": 63, "zero-point_change_eV": 0.0, "prefactor_THz": {"100 °C": 4.5, "250 °C": 4.6, "400 °C": 4.7}}], "rates": {"100 °C": {"prefactor_THz": 0.48, "log10_of_the_rate_per_second": {"r²SCAN": 0.0, "HSE06": 0.9, "DD-PBE0": 0.8, "HISS": 0.9, "HSE06, relaxed": 0.7}, "range_in_decades": 0.8}, "250 °C": {"prefactor_THz": 0.56, "log10_of_the_rate_per_second": {"r²SCAN": 3.4, "HSE06": 4.0, "DD-PBE0": 4.0, "HISS": 4.2, "HSE06, relaxed": 3.9}, "range_in_decades": 0.8}, "400 °C": {"prefactor_THz": 0.6, "log10_of_the_rate_per_second": {"r²SCAN": 5.3, "HSE06": 5.8, "DD-PBE0": 5.7, "HISS": 6.0, "HSE06, relaxed": 5.7}, "range_in_decades": 0.7}}, "notes": ["Its rates count the other saddle given too, while the barrier and the prefactor beside them are those of r²SCAN's highest alone. A height over it is from single points at both saddles, as the search left them, with spin tested only at a narrow gap. Relaxed HSE06 takes HSE06's."]}, {"hop": "the spare oxide ion moves on", "the_spare's_place_moves,_whichever_O_takes_it,_by_Å": 2.67, "saddles_on_the_way": 2, "film's_change": {"furthest_move": "O by 2.67 Å", "move_over_0.5_Å": "2 O", "bonds_broken": "4 In–O", "bonds_made": "4 In–O"}, "saddle": {"its_unstable_mode_moves_most": "O", "moving_O's_metals": "In at 2.04 Å (5 O), In at 2.08 Å (5 O), In at 2.16 Å (6 O)", "atoms_within_3.5_Å_of_the_moving_O_xyz": "O 0.00 0.00 0.00; In 1.92 0.23 0.64; In -0.77 -0.19 -1.93; In -1.13 0.26 1.82; O 0.91 0.50 2.52; O -1.91 -1.64 1.13; In -0.21 -2.79 0.68; O -1.10 -2.28 -1.49; O -0.27 2.11 -2.10; In -0.35 3.06 -0.23; O 2.64 1.27 -1.13; O -0.81 2.46 1.86; O -2.84 -0.03 -1.78; O 0.72 -0.18 -3.29", "imaginary_wavenumber_cm⁻¹": 94}, "end": {"it_is": "an oxide ion", "its_anions": [{"atom": "O", "its_metals_(and_how_many_O_each_has)": "In at 2.19 Å (6 O), In at 2.20 Å (5 O), In at 2.24 Å (7 O), In at 2.43 Å (5 O)", "Bader_charge_e": -1.29}]}, "end_over_the_start_eV": {"r²SCAN": 1.35, "HSE06": 1.5, "DD-PBE0": 1.49, "HISS": 1.75, "HSE06, relaxed": 1.48}, "barrier_eV": {"r²SCAN": 1.56, "HSE06": 1.66, "DD-PBE0": 1.66, "HISS": 1.9, "HSE06, relaxed": 1.65}, "barrier's_range_across_methods": {"eV": 0.34, "percent_of_their_mean": 20}, "zero-point_change_eV": -0.03, "other_saddles_that_slow_it": [{"over_r²SCAN's_highest_eV": {"r²SCAN": -0.03, "HSE06": -0.01, "DD-PBE0": -0.01, "HISS": 0.02}, "imaginary_wavenumber_cm⁻¹": 41, "zero-point_change_eV": -0.03, "prefactor_THz": {"100 °C": 9.8, "250 °C": 8.5, "400 °C": 8.0}}], "rates": {"100 °C": {"prefactor_THz": 18.0, "log10_of_the_rate_per_second": {"r²SCAN": -8.1, "HSE06": -9.6, "DD-PBE0": -9.6, "HISS": -13.1, "HSE06, relaxed": -9.4}, "range_in_decades": 5.0}, "250 °C": {"prefactor_THz": 16.0, "log10_of_the_rate_per_second": {"r²SCAN": -2.2, "HSE06": -3.3, "DD-PBE0": -3.2, "HISS": -5.7, "HSE06, relaxed": -3.1}, "range_in_decades": 3.6}, "400 °C": {"prefactor_THz": 15.0, "log10_of_the_rate_per_second": {"r²SCAN": 1.1, "HSE06": 0.3, "DD-PBE0": 0.3, "HISS": -1.6, "HSE06, relaxed": 0.4}, "range_in_decades": 2.8}}, "notes": ["Its rates count the other saddle given too, while the barrier and the prefactor beside them are those of r²SCAN's highest alone. A height over it is from single points at both saddles, as the search left them, with spin tested only at a narrow gap. Relaxed HSE06 takes HSE06's."]}], "barriers_of_the_other_hops_that_were_found,_in_r²SCAN_at_the_lower_cutoff_eV": [1.63, 1.8, 2.52], "notes": ["It also shifts to and from a neighbouring place, over less than 0.2 eV and with too low a barrier back to count as a hop.", "In r²SCAN, another charge's lowest form lies under the top of every hop that was found, so it may sooner change its charge. Doing so in place may take more."]}, {"charge": "0", "start": {"it_is": "a peroxide ion", "bonds": ["O–O at 1.503 Å"], "its_anions": [{"atom": "O", "its_metals_(and_how_many_O_each_has)": "In at 2.13 Å (7 O), In at 2.32 Å (6 O)", "Bader_charge_e": -0.72}, {"atom": "O", "its_metals_(and_how_many_O_each_has)": "In at 2.18 Å (5 O), In at 2.20 Å (6 O), In at 2.47 Å (7 O)", "Bader_charge_e": -0.72}]}, "other_charges'_lowest_forms,_with_electrons_at_the_conduction_edge": {"−1": {"away_Å": 6.6, "over_this_start,_with_that_move_but_no_barrier_eV": {"r²SCAN": -1.07, "HSE06": -1.09, "DD-PBE0": -1.37, "HISS": -1.67, "HSE06, relaxed": -1.12}}, "−2": {"away_Å": 6.7, "over_this_start,_with_that_move_but_no_barrier_eV": {"r²SCAN": -1.64, "HSE06": -1.93, "DD-PBE0": -2.48, "HISS": -3.04, "HSE06, relaxed": -2.01}}}, "search": "36 relaxations at neighbouring places, 20 NEBs and 26 saddles, some of which may be the same", "hops": [{"hop": "the O–O bond passes to another pair of O", "saddles_on_the_way": 1, "film's_change": {"furthest_move": "O by 1.80 Å", "move_over_0.5_Å": "2 O", "bonds_broken": "1 In–O"}, "saddle": {"its_unstable_mode_moves_most": "O", "bonds": ["O–O at 2.011 Å", "O–O at 2.022 Å"], "its_anions": [{"atom": "O", "its_metals_(and_how_many_O_each_has)": "In at 2.11 Å (5 O), In at 2.33 Å (6 O), In at 2.42 Å (6 O), In at 2.46 Å (6 O)", "Bader_charge_e": -1.05}, {"atom": "O", "its_metals_(and_how_many_O_each_has)": "In at 2.15 Å (6 O), In at 2.18 Å (5 O), In at 2.23 Å (6 O)", "Bader_charge_e": -1.02}, {"atom": "O", "its_metals_(and_how_many_O_each_has)": "In at 2.05 Å (6 O), In at 2.15 Å (6 O)", "Bader_charge_e": -0.72}], "moving_O's_metals": "In at 2.05 Å (6 O), In at 2.15 Å (6 O)", "imaginary_wavenumber_cm⁻¹": 340}, "end": {"it_is": "a peroxide ion", "bonds": ["O–O at 1.493 Å"], "its_anions": [{"atom": "O", "its_metals_(and_how_many_O_each_has)": "In at 2.15 Å (6 O), In at 2.31 Å (6 O), In at 2.39 Å (6 O)", "Bader_charge_e": -0.73}, {"atom": "O", "its_metals_(and_how_many_O_each_has)": "In at 2.15 Å (5 O), In at 2.17 Å (6 O), In at 2.54 Å (6 O)", "Bader_charge_e": -0.71}]}, "end_over_the_start_eV": {"r²SCAN": 0.15, "HSE06": 0.1, "DD-PBE0": 0.11, "HISS": 0.04, "HSE06, relaxed": 0.1}, "barrier_eV": {"r²SCAN": 1.18, "HSE06": 1.58, "DD-PBE0": 1.58, "HSE06, relaxed": 1.62}, "barrier's_range_across_methods": {"eV": 0.65, "percent_of_their_mean": 42}, "zero-point_change_eV": -0.03, "rates": {"100 °C": {"prefactor_THz": 11.0, "log10_of_the_rate_per_second": {"r²SCAN": -2.9, "HSE06": -8.3, "DD-PBE0": -8.4, "HISS": -11.7, "HSE06, relaxed": -8.8}, "range_in_decades": 8.8}, "250 °C": {"prefactor_THz": 9.6, "log10_of_the_rate_per_second": {"r²SCAN": 1.6, "HSE06": -2.3, "DD-PBE0": -2.3, "HISS": -4.7, "HSE06, relaxed": -2.6}, "range_in_decades": 6.2}, "400 °C": {"prefactor_THz": 9.1, "log10_of_the_rate_per_second": {"r²SCAN": 4.1, "HSE06": 1.1, "DD-PBE0": 1.1, "HISS": -0.8, "HSE06, relaxed": 0.8}, "range_in_decades": 4.9}}, "notes": ["At the saddle, in HSE06, DD-PBE0 and HISS, it's at least partly spin-polarised, though the structure was found without spin."]}], "barriers_of_the_other_hops_that_were_found,_in_r²SCAN_at_the_lower_cutoff_eV": [1.21, 1.23, 1.25, 1.45, 1.57, 1.82, 2.13], "notes": ["r²SCAN's search also met a minimum 0.15 eV under the start, with the defect 3.8 Å away and 3 of the atoms moved by over 0.5 Å.", "In r²SCAN, HSE06, DD-PBE0, HISS and relaxed HSE06, another charge's lowest form lies under the top of every hop that was found, so it may sooner change its charge in a film that has free electrons. Doing so in place may take more."]}], "note_on_the_runs": "A run of rough relaxations has up to four, with the time of all and the steps of the longest.", "run_times": ["rough r²SCAN relaxations of a search, in our DFT code, 21 runs (181 atoms): 366 to 2,655 s each on 4 vCPUs (AMD EPYC, Intel Xeon).", "rough r²SCAN bands, with their saddles and descents, in our DFT code, 43 runs (181 atoms): 411 to 7,148 s each on 4 vCPUs (AMD EPYC, Intel Xeon).", "r²SCAN saddle search and single point, in our DFT code, 3 runs (181 atoms): 313 to 4,119 s each on 8 vCPUs (AMD EPYC, Intel Xeon).", "single points in HSE06, DD-PBE0, HISS, with the search for lower states, in our DFT code, 3 runs (181 atoms): 39 to 198 s each on one H100.", "HSE06 saddle search and single point, in our DFT code, 2 runs (181 atoms): 797 to 1,137 s each on 16 vCPUs (AMD EPYC, Intel Xeon).", "r²SCAN relaxation and single point, in our DFT code, 3 runs (181 atoms): 238 to 350 s each on 8 vCPUs (AMD EPYC).", "single points in HSE06, DD-PBE0, HISS, with the search for lower states, in our DFT code, 3 runs (181 atoms): 870 to 970 s each on 16 vCPUs (AMD EPYC).", "HSE06 relaxation and single point, in our DFT code, 3 runs (181 atoms): 406 to 537 s each on 16 vCPUs (AMD EPYC).", "the whole cell's rough r²SCAN force constants, by finite differences, in our DFT code, 4 runs (181 atoms): 16,910 to 25,488 s each on 4 vCPUs (AMD EPYC, Intel Xeon).", "HSE06 saddle search and single point, in our DFT code (181 atoms): 47 s on one H100.", "the whole cell's rough r²SCAN force constants, by finite differences, in our DFT code, 3 runs (181 atoms): 231 to 276 s each on one H100.", "single points in r²SCAN, HSE06, DD-PBE0, HISS, with the search for lower states, in our DFT code, 4 runs (181 atoms): 39 to 52 s each on one H100."]}